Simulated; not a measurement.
{"material": "Fm-3m ZrO₂(111) on P2₁/c Ba₂Bi₂O₅(100)", "family": "junctions of semiconductors and insulators", "design": {"substrate": "Ba2Bi2O5", "film": "ZrO2 Fm-3m", "fit": 1}, "method": "One abrupt interface between two stoichiometric slabs in vacuum, at 0 K, with the film strained to the substrate. Indices are on the axes of each space group's standard setting. Each crystal was relaxed beforehand in r²SCAN+rVV10 in VASP. The learned potential PET-MAD ranked its faces and endings, and with D3 chose the arrangement, and but for magnetic metals and some other magnets set the film's thinning and inner displacements and each slab's far face, which DFT holds as they are. r²SCAN+rVV10 in our DFT code (PAW, 480 eV, dipole correction) relaxed up to 6 Å on each side of the interface, and the same atoms of each slab alone, for up to three pairs of endings. The values are those of the pair with the highest work of separation less the cost of its two cuts, which is the potential's less what the bare slabs gain in DFT. Band edges are those of the unstrained bulk crystals in HSE06, plus any spin–orbit shift from r²SCAN in VASP, lined up by the atoms' potentials in each slab's middle, and followed to the interface along any field there.", "check_against_measurements": {"summary": "The valence offsets were compared with published measurements on 103 pairs, whatever face was measured, and the conduction offsets on 40, many of them derived from measured gaps. They were 0.91 and 0.93 eV off (root mean square). Half of the valence offsets were within 0.38 eV, but 19 missed by over 1 eV, and the worst by 3.9 eV. Sorted afterwards, those with a face that is said to be made neutral by a partly filled plane, or with a warning of a field, did no better than predicting no change, and those with a gap of over 6 eV were about 1.2 eV off. The work and the dipole are unchecked. About a fifth of the library was added after this comparison: most of its magnets, ordered alloys and semimetals, every crystal of over 24 atoms, and those with Pr, Nd or a noble gas.", "properties": {"valence offset": {"bar": "missed, with a mean error in a change of 0.92 eV, against a bar of 0.35 and 1.76 for predicting no change", "least_change_taken_as_resolved": "0.95 eV"}, "conduction offset": {"bar": "missed, with a mean error in a change of 0.70 eV, against a bar of 0.35 and 1.42 for predicting no change", "least_change_taken_as_resolved": "0.95 eV"}}}, "known_limit": "Our DFT code often warns that a k-mesh, which is shifted off Γ, lacks the crystal's symmetry. For 107 bulk crystals with that warning, the HSE06 gaps were within 0.1 eV of VASP's. Its effect on the slabs is untested.", "warnings": ["Nothing tests how far the two crystals would react in time, or whether this interface could be grown. Other faces, endings or oxygen contents can give very different values."], "caution": "Some of these results are doubtful; see the notes after them.", "substrate": {"formula": "Ba2Bi2O5", "space_group": "P2_1/c", "lattice_lengths_A": [7.339, 7.543, 6.07], "face": "(100)", "cells_in_the_ending": 1, "outer_planes_before_relaxing": "O, Bi₂ at 0.9 Å, O₄ at 2.2 Å, Ba₂ at 2.6 Å (the cut goes through a plane of O₂, and leaves it partly filled, with O)", "on_the_relaxed_bare_face": "each element's outermost atom lies at a depth of 0.0 Å for O, 0.4 Å for Bi and 2.2 Å for Ba", "hse06_gap_eV": 2.73, "r2scan_rvv10_gap_without_spin_orbit_coupling_eV": 2.18, "spin_orbit_coupling_included": true, "bare_ionisation_energy_eV": 5.42, "bare_electron_affinity_eV": 2.7}, "film": {"formula": "ZrO2", "space_group": "Fm-3m", "lattice_lengths_A": [5.081, 5.081, 5.081], "face": "(111)", "cells_in_the_ending": 1, "outer_planes_before_relaxing": "O, Zr at 0.7 Å, O at 1.5 Å, O at 2.9 Å", "on_the_relaxed_bare_face": "each element's outermost atom lies at a depth of 0.0 Å for O and 0.8 Å for Zr", "note": "The lattice lengths are the unstrained crystal's, and the bare levels the strained film's.", "hse06_gap_eV": 5.0, "r2scan_rvv10_gap_without_spin_orbit_coupling_eV": 3.89, "spin_orbit_coupling_included": true, "bare_ionisation_energy_eV": 7.94, "bare_electron_affinity_eV": 2.94}, "fit": "4 cells of ZrO₂(111) on 1 of Ba₂Bi₂O₅(100), with [1-21] along [001], in 45.8 Å² and 138 atoms; the film is strained by +5.0% and −2.5% in the plane and −0.9% along its normal", "values": {"valence_offset_eV": -1.16, "conduction_offset_eV": 1.1, "work_of_separation_J_per_m2": 1.02, "shortest_distance_across_A": 2.0, "interface_dipole_eV": 1.35, "alignment": "straddling (type I), with the lower conduction edge in Ba₂Bi₂O₅ and the higher valence edge in Ba₂Bi₂O₅"}, "standard_errors": {}, "definitions": {"valence_offset_eV": "The film's valence edge less the substrate's.", "conduction_offset_eV": "The film's conduction edge less the substrate's.", "work_of_separation_J_per_m2": "The energy to part the interface into two relaxed slabs, with the film still strained.", "shortest_distance_across_A": "The shortest distance between an atom of the substrate and one of the film.", "interface_dipole_eV": "How far joining raises the film's levels against the substrate's, from where a common vacuum level puts them."}, "search": ["the learned potential PET-MAD, with D3's dispersion, relaxed 32 placings, and has a work of separation of 1.04 J/m² for this one", "Ba₂Bi₂O₅ ends, before relaxing and in one cell of its face, in O, Bi₂ at 0.9 Å, O₄ at 2.2 Å, Ba₂ at 2.6 Å (the cut goes through a plane of O₂, and leaves it partly filled, with O)", "ZrO₂ ends, before relaxing and in one cell of its face, in O, Zr at 0.7 Å, O at 1.5 Å, O at 2.9 Å"], "other_endings": [], "bonding": "shortest distance across 2.00 Å (Zr–O, the film's atom first); contacts within 1.17 times their covalent radii and 0.7 Å of both atoms' shortest: Zr–O 2.2 per nm² at 2.00 Å, Zr–Bi 4.4 per nm² at 3.48–3.54 Å", "structure": {"cell_A": [[6.07, 0.0, 0.0], [0.0, 7.543, 0.0], [0.0, 0.0, 56.0]], "symbols": "O Bi Bi O O O O Ba Ba Ba Ba O O O O Bi Bi O O Bi Bi O O O O Ba Ba Ba Ba O O O O Bi Bi O O Bi Bi O O O O Ba Ba Ba Ba O O O O Bi Bi O O Zr O O Zr O O Zr O O Zr O O Zr O O Zr O O Zr O O Zr O O Zr O O Zr O O Zr O O Zr O O Zr O O Zr O O Zr O O Zr O O Zr O O Zr O O Zr O O Zr O O Zr O O Zr O O Zr O O Zr O O Zr O O Zr O O Zr O O Zr O", "substrate_atoms": 54, "positions_from_the_learned_potential_A": [[1.8, 7.07, 7.27], [0.98, 4.94, 7.83], [3.83, 6.72, 7.68], [3.89, 0.67, 9.09], [0.86, 3.2, 9.11], [2.83, 5.27, 8.94], [5.75, 5.82, 9.19], [1.1, 0.7, 9.46], [4.25, 3.17, 9.6], [4.25, 6.97, 11.42], [1.2, 4.37, 11.45], [2.71, 2.03, 11.87], [5.73, 1.79, 11.83], [1.42, 6.91, 11.82], [4.4, 4.45, 11.87], [4.55, 2.85, 13.18], [1.51, 0.92, 13.18], [3.37, 0.0, 14.1], [0.33, 3.77, 14.1], [2.19, 4.69, 15.02], [5.22, 6.62, 15.02], [5.34, 0.66, 16.34], [2.3, 3.11, 16.34], [4.02, 5.54, 16.36], [0.98, 5.77, 16.36], [2.5, 0.58, 16.74], [5.53, 3.19, 16.74], [5.59, 6.96, 18.67], [2.56, 4.35, 18.67], [4.07, 2.0, 19.06], [1.03, 1.77, 19.06], [2.75, 6.88, 19.07], [5.78, 4.44, 19.07], [5.9, 2.85, 20.4], [2.87, 0.92, 20.4], [4.72, 0.0, 21.31], [1.68, 3.77, 21.31], [3.54, 4.69, 22.23], [0.5, 6.62, 22.23], [0.64, 0.65, 23.57], [3.64, 3.14, 23.58], [5.36, 5.55, 23.56], [2.32, 5.79, 23.53], [3.83, 0.59, 23.92], [0.79, 3.2, 23.96], [0.8, 7.0, 25.93], [3.86, 4.4, 25.95], [5.35, 1.99, 26.19], [2.28, 1.73, 26.28], [4.01, 6.9, 26.25], [1.1, 4.49, 26.25], [1.03, 2.94, 27.62], [3.94, 1.05, 27.5], [3.1, 3.37, 28.38], [4.49, 5.26, 48.73], [0.32, 5.25, 47.93], [5.48, 7.14, 47.21], [0.3, 5.26, 45.81], [5.37, 7.15, 45.08], [4.36, 5.26, 44.36], [5.28, 7.14, 42.89], [4.28, 5.26, 42.17], [0.25, 5.26, 41.45], [4.26, 5.26, 39.99], [0.23, 5.26, 39.27], [5.31, 7.14, 38.54], [0.22, 5.26, 37.08], [5.29, 7.15, 36.36], [4.3, 5.26, 35.64], [5.27, 7.06, 34.13], [4.28, 5.16, 33.49], [0.18, 5.04, 32.56], [3.96, 5.29, 31.34], [0.01, 5.44, 30.52], [5.01, 7.02, 29.71], [4.49, 1.49, 48.73], [0.32, 1.48, 47.93], [5.48, 3.37, 47.21], [0.3, 1.49, 45.81], [5.37, 3.37, 45.08], [4.36, 1.49, 44.36], [5.28, 3.37, 42.89], [4.28, 1.49, 42.17], [0.25, 1.49, 41.45], [4.26, 1.49, 39.99], [0.23, 1.49, 39.27], [5.31, 3.37, 38.54], [0.22, 1.49, 37.08], [5.29, 3.37, 36.36], [4.3, 1.49, 35.64], [5.28, 3.45, 34.25], [4.14, 1.52, 33.44], [6.04, 1.65, 32.7], [4.03, 1.58, 30.95], [0.11, 1.47, 30.62], [5.4, 3.57, 29.9], [1.45, 7.15, 48.73], [3.36, 7.13, 47.93], [2.45, 1.49, 47.21], [3.33, 7.14, 45.81], [2.34, 1.49, 45.08], [1.33, 7.14, 44.36], [2.24, 1.49, 42.89], [1.25, 7.15, 42.17], [3.29, 7.14, 41.45], [1.23, 7.14, 39.99], [3.27, 7.15, 39.27], [2.28, 1.49, 38.54], [3.25, 7.14, 37.08], [2.26, 1.49, 36.36], [1.26, 7.14, 35.64], [2.07, 1.44, 34.17], [1.22, 7.11, 33.53], [3.22, 7.32, 32.65], [0.94, 7.24, 31.47], [3.0, 7.17, 30.56], [1.71, 0.81, 29.37], [1.45, 3.37, 48.73], [3.36, 3.36, 47.93], [2.45, 5.26, 47.21], [3.33, 3.37, 45.81], [2.34, 5.26, 45.08], [1.33, 3.37, 44.36], [2.24, 5.26, 42.89], [1.25, 3.37, 42.17], [3.29, 3.37, 41.45], [1.23, 3.37, 39.99], [3.27, 3.37, 39.27], [2.28, 5.26, 38.54], [3.25, 3.37, 37.08], [2.26, 5.26, 36.36], [1.26, 3.37, 35.64], [2.19, 5.33, 34.12], [1.19, 3.32, 33.38], [3.27, 3.34, 32.9], [1.48, 2.92, 31.21], [3.27, 3.57, 30.38], [1.91, 5.4, 29.82]], "relaxed_positions_A": [[1.8, 7.07, 7.27], [0.98, 4.94, 7.83], [3.83, 6.72, 7.68], [3.89, 0.67, 9.09], [0.86, 3.2, 9.11], [2.83, 5.27, 8.94], [5.75, 5.82, 9.19], [1.1, 0.7, 9.46], [4.25, 3.17, 9.6], [4.25, 6.97, 11.42], [1.2, 4.37, 11.45], [2.71, 2.03, 11.87], [5.73, 1.79, 11.83], [1.42, 6.91, 11.82], [4.4, 4.45, 11.87], [4.55, 2.85, 13.18], [1.51, 0.92, 13.18], [3.37, 0.0, 14.1], [0.33, 3.77, 14.1], [2.19, 4.69, 15.02], [5.22, 6.62, 15.02], [5.34, 0.66, 16.34], [2.3, 3.11, 16.34], [4.02, 5.54, 16.36], [0.98, 5.77, 16.36], [2.5, 0.58, 16.74], [5.53, 3.19, 16.74], [5.59, 6.96, 18.67], [2.56, 4.35, 18.67], [4.07, 2.0, 19.06], [1.03, 1.77, 19.06], [2.75, 6.88, 19.07], [5.78, 4.44, 19.07], [5.9, 2.85, 20.4], [2.87, 0.92, 20.4], [4.72, 0.0, 21.31], [1.68, 3.77, 21.31], [3.54, 4.69, 22.23], [0.5, 6.62, 22.23], [0.65, 0.65, 23.55], [3.65, 3.14, 23.58], [5.37, 5.56, 23.57], [2.33, 5.78, 23.54], [3.83, 0.59, 23.9], [0.78, 3.21, 23.94], [0.81, 6.99, 25.89], [3.86, 4.42, 25.93], [5.36, 2.01, 26.18], [2.28, 1.73, 26.27], [4.03, 6.93, 26.25], [1.1, 4.49, 26.25], [1.02, 2.92, 27.6], [3.95, 1.07, 27.49], [3.1, 3.36, 28.38], [4.5, 5.25, 48.73], [0.34, 5.24, 47.94], [5.5, 7.13, 47.21], [0.31, 5.24, 45.81], [5.38, 7.13, 45.08], [4.37, 5.24, 44.36], [5.29, 7.13, 42.9], [4.29, 5.25, 42.18], [0.26, 5.25, 41.45], [4.28, 5.25, 39.99], [0.25, 5.25, 39.27], [5.32, 7.13, 38.55], [0.23, 5.25, 37.09], [5.3, 7.13, 36.36], [4.31, 5.25, 35.64], [5.27, 7.06, 34.14], [4.27, 5.15, 33.49], [0.18, 5.04, 32.57], [3.97, 5.28, 31.33], [0.01, 5.43, 30.53], [5.0, 7.0, 29.71], [4.5, 1.48, 48.73], [0.34, 1.47, 47.94], [5.5, 3.36, 47.21], [0.31, 1.47, 45.81], [5.38, 3.36, 45.08], [4.37, 1.47, 44.36], [5.29, 3.36, 42.9], [4.29, 1.48, 42.18], [0.26, 1.47, 41.45], [4.28, 1.47, 39.99], [0.25, 1.48, 39.27], [5.32, 3.36, 38.55], [0.23, 1.47, 37.09], [5.3, 3.36, 36.36], [4.31, 1.47, 35.64], [5.28, 3.44, 34.26], [4.13, 1.5, 33.43], [6.05, 1.62, 32.71], [4.03, 1.56, 30.99], [0.12, 1.47, 30.62], [5.39, 3.55, 29.92], [1.47, 7.13, 48.73], [3.37, 7.12, 47.94], [2.46, 1.47, 47.21], [3.35, 7.13, 45.81], [2.35, 1.48, 45.08], [1.34, 7.13, 44.36], [2.25, 1.47, 42.9], [1.26, 7.13, 42.18], [3.3, 7.13, 41.45], [1.24, 7.13, 39.99], [3.28, 7.13, 39.27], [2.29, 1.47, 38.55], [3.26, 7.13, 37.09], [2.27, 1.48, 36.36], [1.28, 7.13, 35.64], [2.08, 1.43, 34.17], [1.22, 7.1, 33.53], [3.22, 7.28, 32.67], [0.94, 7.22, 31.47], [3.0, 7.15, 30.57], [1.72, 0.81, 29.39], [1.47, 3.36, 48.73], [3.37, 3.35, 47.94], [2.46, 5.24, 47.21], [3.35, 3.36, 45.81], [2.35, 5.25, 45.08], [1.34, 3.36, 44.36], [2.25, 5.25, 42.9], [1.26, 3.36, 42.18], [3.3, 3.36, 41.45], [1.24, 3.36, 39.99], [3.28, 3.36, 39.27], [2.29, 5.25, 38.55], [3.26, 3.36, 37.09], [2.27, 5.25, 36.36], [1.28, 3.36, 35.64], [2.18, 5.31, 34.13], [1.19, 3.31, 33.38], [3.27, 3.34, 32.91], [1.48, 2.92, 31.23], [3.28, 3.55, 30.37], [1.92, 5.39, 29.83]], "largest_force_eV_per_A": 0.064}, "notes_on_the_results": {"warnings": ["Ba₂Bi₂O₅'s bare levels, and so the dipole, are those of its partly filled plane, and may be far from a real surface's. So may the line-up, where the crystals hardly bond."]}, "run_times": ["structure search with the learned potential PET-MAD and D3 (138 atoms): 639 s on 16 vCPUs (AMD EPYC).", "r²SCAN+rVV10 potentials and edges of a bulk crystal in our DFT code, 2 runs (3 to 18 atoms): 3 to 12 s each on 16 vCPUs (AMD EPYC, Intel Xeon).", "HSE06 band edges of a bulk crystal in our DFT code (18 atoms): 12 s on 60 vCPUs (AMD EPYC).", "HSE06 band edges of a bulk crystal in our DFT code (3 atoms): 7 s on 16 vCPUs (Intel Xeon).", "r²SCAN+rVV10 relaxation of a slab in our DFT code, 3 runs (54 to 138 atoms): 45 to 290 s each on 16 vCPUs (AMD EPYC, Intel Xeon).", "r²SCAN+rVV10 single point of a slab in our DFT code, 3 runs (54 to 138 atoms): 49 to 388 s each on 16 vCPUs (AMD EPYC, Intel Xeon)."]}